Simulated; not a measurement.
{"formula": "Ti3C2O", "space_group": "C2/m", "property": "Bader charges", "method": {"name": "r²SCAN, with Bader's analysis of the density", "program": "our DFT code", "known_error": "In our tests on over 100 crystals, our DFT code's and VASP's mean charges of an element differed by 0.01 e in the median, and by about 0.3 e at most, in perchlorates, where our DFT code's match a calculation with all the electrons."}, "notes": ["A Bader charge is not an oxidation state: in a salt it's usually smaller, and in an alloy it also counts how the atoms share the space.", "Our own script averages the atoms' charges, and gives any maximum of the density on a bond between two like atoms of a non-metal or metalloid to those atoms.", "Electrons between the atoms, as in an electride, count as an atom's unless the density has a maximum there."], "structure": {"cell": {"a": 5.276, "b": 9.124, "c": 5.299, "beta": 109.52}, "sites": [["Ti", "4i", 0.2639, 0, 0.7561], ["Ti", "8j", 0.2487, 0.3388, 0.764], ["C", "2a", 0, 0, 0], ["C", "2d", 0, 0.5, 0.5], ["C", "4g", 0, 0.3333, 0], ["O", "4h", 0, 0.166, 0.5]], "relaxed_in": "r²SCAN", "starting_structure": "a guess, made by putting other elements into another crystal's structure, and relaxing or resizing it with learned potentials"}, "values": {"mean_charges_e": {"Ti": 1.78, "C": -1.95, "O": -1.44}, "mean_basin_volumes_Å3": {"Ti": 8.0, "C": 12.5, "O": 11.1}}, "ground_state": {"method": "r²SCAN", "program": "our DFT code", "energy_above_hull_meV_per_atom": 0, "magnetic_order": "none"}, "run_times": {"this_property": ["Our DFT code, r²SCAN single point with Bader charges (12 atoms, 768 k-points): 16 s on 16 vCPUs (AMD EPYC)."]}}